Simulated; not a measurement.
{"property": "how strain changes a point defect's energies", "host": "zinc-blende BN", "formula": "BN", "defect": "C on a site of B paired with a vacancy of N", "symbol": "C_B–v_N", "method": "Plane-wave PAW DFT, in a supercell of 256 sites with one k-point away from Γ, Gaussian smearing of 0.01 eV and no symmetry, at 0 K and without vibrations, dispersion or spin–orbit coupling. Each charge starts from its own lowest site, structure and spin, which a search of many sites, rebonded shapes and random moves had found in r²SCAN and HSE06, without strain and with an older build. Other low shapes or spins were tried again here, and any that came lower was taken. HSE06 relaxed the atoms to 0.005 eV/Å without strain, and to 0.01 at each strain of the series. DD-r²SCAN and r²SCAN each moved the atoms again, without strain. Each method has its own lattice and elastic constants, and its cutoff's middle is 510 eV in HSE06, 570 eV in DD-r²SCAN and 570 eV in r²SCAN. DD-r²SCAN is a dielectric-dependent global hybrid on r²SCAN, whose 22.4% of exact exchange is the inverse of r²SCAN's optical permittivity. G₀W₀ gives only the slope of the host's gap, on r²SCAN's orbitals and lattice and among 6×6×6 k-points. Each relaxed cell was searched for lower electronic states, with an open shell's net spin held. A strained one starts from the unstrained structure and magnetic order, so another form may come lower under strain. Dipoles come from the stress less the perfect supercell's, averaged over the defect's own symmetry. Charged formation energies have Kumagai and Oba's correction, with r²SCAN's static permittivity and its slope in the strain. Their dipoles take the band edge's own slope, in place of the program's estimated offset.", "known_error": "Against measurements, and as a share of their mean size, HSE06 missed the volumes of 12 dopants in Si, Ge, GaAs and diamond by 20% on average, the pressure shifts of 16 levels in Si, Ge, GaAs and InP by 19%, and the traceless dipoles of 6 defects in Si and diamond by 26%, with every clear sign right. Most of those levels' shifts are largely the band's own. No other host was checked, and so no oxide or nitride.", "definitions": "Strain and stress are positive in tension. The conventional cell's a lies along x and its b in the plane of x and y, and tensors are listed as xx, yy, zz, yz, xz and xy. The elastic dipole is minus the formation energy's slope in the strain, with the atoms' chemical potentials fixed. The relaxation volume is that energy's slope in the pressure, where 1 Å³ is 6.24 meV/GPa. It's the crystal's change of volume at a fixed number of sites. An atom's listed neighbours are only its nearest, and may leave out bonds that are over about a tenth longer. So these volumes and the series leave out the new site that a vacancy's atom may take elsewhere, which its formation volume and enthalpy would include. A charged defect's values depend on where its electrons go, and have the Fermi level tied to the valence band's top unless they name the conduction band. Where a strain splits either edge, dipoles and slopes take its mean, while the series takes the highest valence state and the lowest conduction one. Under biaxial strain the crystal is a film on the named plane with a free face, and under uniaxial stress a bar along the named direction with free sides, both by linear elasticity. Slopes are for the printed orientation under each equivalent plane or direction. The series takes at each sign the one that lowers the energy most, as if the defect could turn. Each charge is oriented and turned by itself, so the difference of two charges' printed slopes needn't be a level's.", "notes": ["At the charge +2: In the search this pair lay above its separated parts at every Fermi level, so it isn't bound, and would last only while they can't move.", "By the search it can also take the charge -2 and 0, at which it wasn't strained."], "host_crystal": {"space_group": "F-43m", "a_b_c_Å": {"HSE06": [3.596, 3.596, 3.596], "DD-r²SCAN": [3.592, 3.592, 3.592], "r²SCAN": [3.61, 3.61, 3.61]}, "volume_per_atom_Å3": {"HSE06": 5.81, "DD-r²SCAN": 5.79, "r²SCAN": 5.88}, "bulk_modulus_GPa": {"HSE06": 404, "DD-r²SCAN": 411, "r²SCAN": 390}, "elastic_constants_in_HSE06_GPa": {"C11": 841, "C12": 186, "C44": 482}, "band_gap_eV": {"HSE06": 5.8, "DD-r²SCAN": 6.7, "r²SCAN": 5.0}, "gap_under_pressure_meV_per_GPa": {"HSE06": 3.3, "DD-r²SCAN": 3.8, "r²SCAN": 3.3, "G₀W₀": 5.0}, "dipole_to_add_per_unit_charge_for_the_conduction_band_in_HSE06_eV": [1.3, 1.3, 1.3, 0.0, 0.0, 0.0]}, "states": [{"charge": 2, "net_spin_μB": 0, "structure_in_HSE06": {"point_group_within_0.04_Å": "3m", "in_words": "One C has 3 N at 1.49 Å, and lies on a site of B, which in the perfect crystal has 4 neighbours at a mean 1.56 Å. A site of N, which in the perfect crystal has 4 neighbours at a mean 1.56 Å, is empty, with 1 C at 1.57 Å and 3 B at 1.77 Å from its middle.", "nearest_atoms_Å": ["C 0.46 -0.46 -0.46", "N 1.31 0.41 -1.31", "N 1.31 -1.31 0.41", "N -0.41 -1.31 -1.31", "B -1.47 -0.58 1.47", "B -1.47 1.47 -0.58", "B 0.58 1.47 1.47"]}, "Bader_charges_and_volumes_in_HSE06": "C +0.62 e and 7.1 Å³; the perfect host's B +2.24 e and 1.5 Å³; the perfect host's N -2.24 e and 10.1 Å³", "elastic_dipole_eV": {"HSE06": [-0.6, -0.6, -0.6, -0.6, 0.6, 0.6], "DD-r²SCAN": [-0.6, -0.6, -0.6, -0.8, 0.8, 0.8], "r²SCAN": [-0.2, -0.2, -0.2, -0.5, 0.5, 0.5]}, "relaxation_volume_Å3": {"HSE06": -0.2, "DD-r²SCAN": -0.2, "r²SCAN": -0.1}, "relaxation_volume_with_the_Fermi_level_at_the_conduction_band_Å3": {"HSE06": 0.8, "DD-r²SCAN": 1.0, "r²SCAN": 1.0}, "slopes_of_the_formation_energy": {"meV_per_%_of_biaxial_strain": {"(0 0 1), (0 1 0), (1 0 0)": {"HSE06": 9, "DD-r²SCAN": 9, "r²SCAN": 3}}, "meV_per_%_of_strain_under_uniaxial_stress": {"[1 1 0], [0 1 -1], [1 0 1]": {"HSE06": -2, "DD-r²SCAN": -3, "r²SCAN": -3}, "[1 -1 0], [1 0 -1], [0 1 1]": {"HSE06": 11, "DD-r²SCAN": 13, "r²SCAN": 7}}}}, {"charge": 1, "net_spin_μB": 1, "structure_in_HSE06": {"point_group_within_0.04_Å": "3m", "in_words": "One C has 3 N at 1.47 Å, and lies 0.15 Å from a site of B, which in the perfect crystal has 4 neighbours at a mean 1.56 Å. A site of N, which in the perfect crystal has 4 neighbours at a mean 1.56 Å, is empty, with 3 B at 1.60 Å and 1 C at 1.71 Å from its middle. The largest moments, in μB, are 0.45 on C.", "nearest_atoms_Å": ["C -0.49 0.49 -0.49", "N -1.30 -0.44 -1.30", "N 0.44 1.30 -1.30", "N -1.30 1.30 0.44", "B 1.44 0.40 1.44", "B 1.44 -1.44 -0.40", "B -0.40 -1.44 1.44"]}, "Bader_charges_and_volumes_in_HSE06": "C +0.82 e and 5.8 Å³", "elastic_dipole_eV": {"HSE06": [-4.2, -4.2, -4.2, -6.0, 6.0, -6.0], "DD-r²SCAN": [-4.2, -4.2, -4.2, -6.1, 6.1, -6.1], "r²SCAN": [-3.6, -3.6, -3.6, -5.7, 5.7, -5.7]}, "relaxation_volume_Å3": {"HSE06": -1.7, "DD-r²SCAN": -1.6, "r²SCAN": -1.5}, "relaxation_volume_with_the_Fermi_level_at_the_conduction_band_Å3": {"HSE06": -1.1, "DD-r²SCAN": -1.0, "r²SCAN": -1.0}, "slopes_of_the_formation_energy": {"meV_per_%_of_biaxial_strain": {"(0 0 1), (0 1 0), (1 0 0)": {"HSE06": 65, "DD-r²SCAN": 66, "r²SCAN": 57}}, "meV_per_%_of_strain_under_uniaxial_stress": {"[1 1 0], [1 0 -1], [0 1 1]": {"HSE06": 92, "DD-r²SCAN": 94, "r²SCAN": 85}, "[1 -1 0], [0 1 -1], [1 0 1]": {"HSE06": -27, "DD-r²SCAN": -27, "r²SCAN": -27}}}}], "levels": [{"transition": "(+2/+1)", "above_the_valence_band_eV": {"HSE06": 2.53, "DD-r²SCAN": 2.89, "r²SCAN": 1.97}, "growth_of_its_distance_from_the_valence_band_meV_per_GPa": {"HSE06": -9, "DD-r²SCAN": -9, "r²SCAN": -9}, "growth_of_its_distance_from_the_conduction_band_meV_per_GPa": {"HSE06": 12, "DD-r²SCAN": 13, "r²SCAN": 12}}], "agreement_of_the_methods": "Each of the defect's volumes and slopes has 3 methods. Of the 10 that aren't close to zero, they agree on every sign, and their range is a median 12% of the largest size. They agree on the order of the charges' volumes.", "series_in_HSE06": {"hydrostatic_pressure": {"volume_change_%": [-1.5, 0.0, 1.5], "pressure_GPa": [6.24, 0.0, -5.89], "band_gap_eV": [5.824, 5.805, 5.784], "charge_+2": {"change_in_formation_energy_meV": [-9, 0, -1], "the_same_at_the_conduction_band_meV": [30, 0, -42], "mean_distance_from_C_to_its_3_nearest_N_Å": [1.479, 1.485, 1.492], "mean_distance_from_an_empty_site_of_N_to_its_neighbours_Å": [1.707, 1.724, 1.741]}, "charge_+1": {"change_in_formation_energy_meV": [-66, 0, 55], "the_same_at_the_conduction_band_meV": [-47, 0, 35], "mean_distance_from_C_to_its_3_nearest_N_Å": [1.46, 1.466, 1.472], "mean_distance_from_an_empty_site_of_N_to_its_neighbours_Å": [1.613, 1.629, 1.646]}, "(+2/+1)_above_the_valence_band_eV": [2.469, 2.526, 2.582]}, "biaxial_strain_on_(0 0 1)_unless_another_is_named": {"strain_%": [-2.0, -1.0, 0.0, 1.0, 2.0], "stress_GPa": [-20.32, -9.8, 0.0, 9.12, 17.6], "volume_change_per_unit_strain": 1.56, "band_gap_eV": [5.566, 5.687, 5.805, 5.522, 5.257], "rise_of_the_valence_top_beyond_its_mean_slope_meV": [110, 52, 0, 95, 186], "what_spin–orbit_coupling_would_add_to_that_rise_meV": [-1, -1, 0, -8, -7], "charge_+2": {"change_in_formation_energy_meV": [145, 83, 0, 180, 322], "the_same_at_the_conduction_band_meV": [-332, -152, 0, -385, -773], "mean_distance_from_C_to_its_3_nearest_N_Å": [1.472, 1.479, 1.485, 1.492, 1.5], "mean_distance_from_an_empty_site_of_N_to_its_neighbours_Å": [1.688, 1.706, 1.724, 1.742, 1.759]}, "charge_+1": {"change_in_formation_energy_meV": [-87, -28, 0, 144, 255], "the_same_at_the_conduction_band_meV": [-325, -146, 0, -139, -292], "mean_distance_from_C_to_its_3_nearest_N_Å": [1.454, 1.46, 1.466, 1.473, 1.48], "mean_distance_from_an_empty_site_of_N_to_its_neighbours_Å": [1.595, 1.612, 1.629, 1.647, 1.664]}, "(+2/+1)_above_the_valence_band_eV": [2.294, 2.414, 2.526, 2.489, 2.459]}, "uniaxial_stress_along_[1 1 0]_unless_another_is_named": {"strain_%": [-1.0, 0.0, 1.0], "stress_GPa": [-9.84, 0.0, 9.25], "volume_change_per_unit_strain": 0.79, "band_gap_eV": [5.718, 5.805, 5.655], "rise_of_the_valence_top_beyond_its_mean_slope_meV": [53, 0, 47], "what_spin–orbit_coupling_would_add_to_that_rise_meV": [-7, 0, -7], "charge_+2": {"direction": ["[1 -1 0]", null, "[1 1 0]"], "change_in_formation_energy_meV": [88, 0, 83], "the_same_at_the_conduction_band_meV": [-85, 0, -216], "mean_distance_from_C_to_its_3_nearest_N_Å": [1.485, 1.485, 1.492], "mean_distance_from_an_empty_site_of_N_to_its_neighbours_Å": [1.715, 1.724, 1.733]}, "charge_+1": {"direction": ["[1 1 0]", null, "[1 -1 0]"], "change_in_formation_energy_meV": [-48, 0, 14], "the_same_at_the_conduction_band_meV": [-135, 0, -136], "mean_distance_from_C_to_its_3_nearest_N_Å": [1.461, 1.466, 1.467], "mean_distance_from_an_empty_site_of_N_to_its_neighbours_Å": [1.619, 1.629, 1.637]}, "(+2/+1)_above_the_valence_band_eV": [2.39, 2.526, 2.457]}}, "run_times": ["r²SCAN relaxation and search for lower states of the perfect supercell, in the DFT code (256 atoms): 100 s on 8 vCPUs (AMD EPYC).", "r²SCAN relaxation, in the DFT code, 5 runs (255 atoms): 100 to 333 s each on 8 vCPUs (AMD EPYC, Intel Xeon).", "HSE06 relaxation and search for lower states of the perfect supercell, in the DFT code (256 atoms): 29 s on one H200.", "HSE06 relaxation and search for lower states, in the DFT code, 2 runs (255 atoms): 30 to 31 s each on one H100.", "HSE06 relaxations and searches for lower states under strain of the perfect supercell, in the DFT code (256 atoms): 44 s on one H100.", "HSE06 relaxations and searches for lower states under strain of the perfect supercell, in the DFT code, 3 runs (256 atoms): 42 to 103 s each on one H200.", "HSE06 relaxations and searches for lower states under strain, in the DFT code, 2 runs (255 atoms): 181 to 254 s each on one H100.", "DD-r²SCAN relaxation and search for lower states of the perfect supercell, in the DFT code (256 atoms): 29 s on one H200.", "DD-r²SCAN relaxation and search for lower states, in the DFT code, 2 runs (255 atoms): 39 s each on one H100.", "r²SCAN relaxation and search for lower states, in the DFT code, 2 runs (255 atoms): 316 to 733 s each on 8 vCPUs (Intel Xeon)."]}